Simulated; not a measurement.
{"material": "Pm-3m Sr₃BiN(110) on R-3c NdAlO₃(11-20)", "family": "junctions of semiconductors and insulators", "design": {"substrate": "NdAlO3", "film": "Sr3BiN", "fit": 1}, "method": "One abrupt interface between two stoichiometric slabs in vacuum, at 0 K, with the film strained to the substrate. Indices are on the axes of each space group's standard setting. Each crystal was relaxed beforehand in r²SCAN+rVV10 in VASP. The learned potential PET-MAD ranked its faces and endings, and with D3 chose the arrangement, and but for magnetic metals and some other magnets set the film's thinning and inner displacements and each slab's far face, which DFT holds as they are. r²SCAN+rVV10 in our DFT code (PAW, 480 eV, dipole correction) relaxed up to 6 Å on each side of the interface, and the same atoms of each slab alone, for up to three pairs of endings. The values are those of the pair with the highest work of separation less the cost of its two cuts, which is the potential's less what the bare slabs gain in DFT. Band edges are those of the unstrained bulk crystals in HSE06, plus any spin–orbit shift, lined up by the atoms' potentials in each slab's middle, and followed to the interface along any field there. The spin–orbit shifts of Sr₃BiN are HSE06's own, on that build. They're how far the whole zone's edges move, against the mean potential, when the coupling is turned on. The spin–orbit shifts of NdAlO₃ are from r²SCAN in VASP.", "check_against_measurements": {"summary": "The valence offsets were compared with published measurements on 103 pairs, whatever face was measured, and the conduction offsets on 40, many of them derived from measured gaps. They were 0.91 and 0.93 eV off (root mean square). Half of the valence offsets were within 0.38 eV, but 19 missed by over 1 eV, and the worst by 3.9 eV. Sorted afterwards, those with a face that is said to be made neutral by a partly filled plane, or with a warning of a field, did no better than predicting no change, and those with a gap of over 6 eV were about 1.2 eV off. The work and the dipole are unchecked. About a fifth of the library was added after this comparison: most of its magnets, ordered alloys and semimetals, every crystal of over 24 atoms, and those with Pr, Nd or a noble gas.", "properties": {"valence offset": {"bar": "missed, with a mean error in a change of 0.92 eV, against a bar of 0.35 and 1.76 for predicting no change", "least_change_taken_as_resolved": "0.95 eV"}, "conduction offset": {"bar": "missed, with a mean error in a change of 0.70 eV, against a bar of 0.35 and 1.42 for predicting no change", "least_change_taken_as_resolved": "0.95 eV"}}}, "warnings": ["The 4f electrons of Nd are held in the core, as for a trivalent atom, by pslibrary's PAW files with an added f projector that was set by agreement with VASP.", "In real NdAlO₃, 4f levels can lie inside this gap, which may then be narrower by half an eV or more, and neither code has them.", "Nothing tests how far the two crystals would react in time, or whether this interface could be grown. Other faces, endings or oxygen contents can give very different values."], "caution": "Some of these results are doubtful; see the notes after them.", "substrate": {"formula": "NdAlO3", "space_group": "R-3c", "lattice_lengths_A": [5.316, 5.316, 12.875], "face": "(11-20)", "cells_in_the_ending": 1, "outer_planes_before_relaxing": "O₂, Nd₂Al₂O at 1.2 Å, O at 1.5 Å, O₄ at 2.5 Å (the cut goes through a plane of O₄, and leaves it partly filled, with O₂)", "on_the_relaxed_bare_face": "each element's outermost atom lies at a depth of 0.0 Å for O, 0.9 Å for Nd and 1.1 Å for Al", "hse06_gap_eV": 5.68, "r2scan_rvv10_gap_without_spin_orbit_coupling_eV": 4.71, "spin_orbit_coupling_included": true, "bare_ionisation_energy_eV": 7.91, "bare_electron_affinity_eV": 2.24}, "film": {"formula": "Sr3BiN", "space_group": "Pm-3m", "lattice_lengths_A": [5.209, 5.209, 5.209], "face": "(110)", "cells_in_the_ending": 1, "outer_planes_before_relaxing": "Sr, SrBiN at 1.8 Å (the cut goes through a plane of Sr₂, and leaves it partly filled, with Sr)", "on_the_relaxed_bare_face": "each element's outermost atom lies at a depth of 0.0 Å for Sr, 1.4 Å for N and 1.5 Å for Bi", "note": "The lattice lengths are the unstrained crystal's, and the bare levels the strained film's.", "hse06_gap_eV": 0.58, "r2scan_rvv10_gap_without_spin_orbit_coupling_eV": 0.55, "spin_orbit_coupling_included": true, "bare_ionisation_energy_eV": 1.87, "bare_electron_affinity_eV": 1.29}, "fit": "1 cell of Sr₃BiN(110) on 1 of NdAlO₃(11-20), with [001] along [1-10-1], in 39.5 Å² and 100 atoms; the film is strained by +2.1% and +0.9% in the plane and −0.5% along its normal", "values": {"valence_offset_eV": 5.3, "conduction_offset_eV": 0.2, "work_of_separation_J_per_m2": 0.83, "shortest_distance_across_A": 2.46, "interface_dipole_eV": -0.74, "alignment": "staggered (type II), with the lower conduction edge in NdAlO₃ and the higher valence edge in Sr₃BiN"}, "standard_errors": {}, "definitions": {"valence_offset_eV": "The film's valence edge less the substrate's.", "conduction_offset_eV": "The film's conduction edge less the substrate's.", "work_of_separation_J_per_m2": "The energy to part the interface into two relaxed slabs, with the film still strained.", "shortest_distance_across_A": "The shortest distance between an atom of the substrate and one of the film.", "interface_dipole_eV": "How far joining raises the film's levels against the substrate's, from where a common vacuum level puts them."}, "search": ["the learned potential PET-MAD, with D3's dispersion, relaxed 32 placings, and has a work of separation of 0.94 J/m² for this one", "NdAlO₃ ends, before relaxing and in one cell of its face, in O₂, Nd₂Al₂O at 1.2 Å, O at 1.5 Å, O₄ at 2.5 Å (the cut goes through a plane of O₄, and leaves it partly filled, with O₂)", "Sr₃BiN ends, before relaxing and in one cell of its face, in Sr, SrBiN at 1.8 Å (the cut goes through a plane of Sr₂, and leaves it partly filled, with Sr)", "the potential has no spin, and was given La in place of Nd"], "other_endings": [], "bonding": "shortest distance across 2.46 Å (Sr–O, the film's atom first); contacts within 1.17 times their covalent radii and 0.7 Å of both atoms' shortest: Sr–O 7.6 per nm² at 2.46–2.69 Å", "structure": {"cell_A": [[5.276, 0.0, 0.0], [-0.081, 7.49, 0.0], [0.0, 0.0, 53.76]], "symbols": "O O O Nd Nd Al Al O O O O O O Nd Nd Al Al O O O O O O Nd Nd Al Al O O O O O O Nd Nd Al Al O O O O O O Nd Nd Al Al O O O O O O Nd Nd Al Al O O O O O O Nd Nd Al Al O O O Sr Sr Bi N Sr Sr Sr Bi N Sr Sr Sr Bi N Sr Sr Sr Bi N Sr Sr Sr Bi N Sr Sr Sr Bi N Sr", "substrate_atoms": 70, "positions_from_the_learned_potential_A": [[1.61, 3.71, 6.52], [3.62, 0.03, 6.52], [-0.06, 5.62, 7.39], [2.58, 5.62, 7.44], [2.62, 1.87, 7.51], [4.99, 7.47, 7.63], [0.17, 3.77, 7.63], [5.26, 1.87, 7.59], [3.82, 3.82, 8.66], [1.33, 7.42, 8.67], [4.0, 7.41, 9.14], [1.15, 3.82, 9.14], [2.62, 1.87, 10.09], [5.26, 1.87, 10.23], [-0.06, 5.62, 10.26], [2.61, 3.73, 10.25], [2.63, 0.01, 10.25], [2.58, 5.62, 10.4], [1.2, 0.13, 11.47], [4.04, 3.62, 11.47], [1.4, 3.61, 11.75], [3.83, 0.13, 11.75], [-0.06, 5.62, 12.69], [2.58, 5.62, 12.94], [2.62, 1.87, 12.94], [-0.08, 7.49, 12.94], [-0.04, 3.74, 12.94], [-0.02, 1.87, 13.2], [3.79, 3.92, 14.15], [1.36, 7.31, 14.15], [4.0, 7.31, 14.4], [1.15, 3.92, 14.4], [2.62, 1.87, 15.35], [-0.02, 1.87, 15.6], [-0.06, 5.62, 15.6], [2.6, 3.74, 15.6], [2.56, 7.49, 15.6], [2.58, 5.62, 15.85], [1.19, 0.18, 16.81], [4.04, 3.57, 16.81], [1.4, 3.57, 17.06], [3.83, 0.18, 17.06], [-0.06, 5.62, 18.01], [2.58, 5.62, 18.26], [2.62, 1.87, 18.26], [-0.08, 7.49, 18.26], [-0.04, 3.74, 18.26], [-0.02, 1.87, 18.51], [3.82, 3.86, 19.51], [1.36, 7.37, 19.48], [3.99, 7.38, 19.76], [1.17, 3.86, 19.76], [2.62, 1.88, 20.9], [5.25, 1.89, 20.9], [5.21, 5.61, 20.97], [2.6, 3.78, 20.99], [2.54, 7.46, 20.96], [2.58, 5.62, 21.16], [1.15, 0.09, 22.05], [4.04, 3.65, 22.14], [1.38, 3.7, 22.61], [3.82, 0.05, 22.57], [5.19, 5.62, 23.63], [2.58, 5.65, 23.89], [2.65, 1.88, 23.64], [0.06, 7.49, 23.52], [5.06, 3.75, 23.62], [5.24, 1.87, 23.87], [3.65, 3.74, 24.82], [1.55, 0.01, 24.64], [0.85, 5.25, 47.24], [3.56, 0.01, 45.84], [3.5, 3.71, 45.73], [0.84, 7.1, 45.82], [0.89, 1.86, 44.23], [0.86, 5.57, 43.83], [3.51, 3.57, 42.18], [3.47, 7.31, 42.18], [0.88, 3.57, 42.18], [0.86, 5.44, 40.35], [0.9, 1.7, 40.35], [3.47, 7.31, 38.52], [3.51, 3.57, 38.52], [0.84, 7.31, 38.52], [0.9, 1.7, 36.68], [0.86, 5.44, 36.68], [3.51, 3.57, 34.85], [3.47, 7.31, 34.85], [0.88, 3.57, 34.85], [0.86, 5.44, 33.02], [0.9, 1.7, 33.02], [3.47, 7.27, 31.14], [3.53, 3.63, 31.28], [0.83, 7.34, 31.25], [0.94, 1.94, 29.6], [0.79, 5.6, 29.1], [3.47, 3.82, 27.33], [3.31, 7.35, 27.54], [0.9, 3.49, 27.64], [0.62, 1.44, 26.37]], "relaxed_positions_A": [[1.61, 3.71, 6.52], [3.62, 0.03, 6.52], [-0.06, 5.62, 7.39], [2.58, 5.62, 7.44], [2.62, 1.87, 7.51], [4.99, 7.47, 7.63], [0.17, 3.77, 7.63], [5.26, 1.87, 7.59], [3.82, 3.82, 8.66], [1.33, 7.42, 8.67], [4.0, 7.41, 9.14], [1.15, 3.82, 9.14], [2.62, 1.87, 10.09], [5.26, 1.87, 10.23], [-0.06, 5.62, 10.26], [2.61, 3.73, 10.25], [2.63, 0.01, 10.25], [2.58, 5.62, 10.4], [1.2, 0.13, 11.47], [4.04, 3.62, 11.47], [1.4, 3.61, 11.75], [3.83, 0.13, 11.75], [-0.06, 5.62, 12.69], [2.58, 5.62, 12.94], [2.62, 1.87, 12.94], [-0.08, 7.49, 12.94], [-0.04, 3.74, 12.94], [-0.02, 1.87, 13.2], [3.79, 3.92, 14.15], [1.36, 7.31, 14.15], [4.0, 7.31, 14.4], [1.15, 3.92, 14.4], [2.62, 1.87, 15.35], [-0.02, 1.87, 15.6], [-0.06, 5.62, 15.6], [2.6, 3.74, 15.6], [2.56, 7.49, 15.6], [2.58, 5.62, 15.85], [1.19, 0.18, 16.81], [4.04, 3.57, 16.81], [1.4, 3.57, 17.06], [3.83, 0.18, 17.06], [-0.06, 5.62, 18.01], [2.58, 5.62, 18.26], [2.62, 1.87, 18.26], [-0.08, 7.49, 18.26], [-0.04, 3.74, 18.26], [-0.02, 1.87, 18.51], [3.75, 3.89, 19.43], [1.42, 7.34, 19.4], [4.04, 7.34, 19.76], [1.12, 3.89, 19.77], [2.61, 1.88, 20.77], [5.25, 1.89, 20.89], [5.2, 5.6, 20.96], [2.59, 3.77, 20.95], [2.55, 7.47, 20.92], [2.58, 5.62, 21.17], [1.09, 0.11, 21.94], [4.09, 3.62, 22.03], [1.42, 3.66, 22.55], [3.79, 0.09, 22.51], [5.19, 5.62, 23.46], [2.57, 5.64, 23.73], [2.67, 1.88, 23.61], [0.06, 7.5, 23.46], [5.07, 3.73, 23.57], [5.24, 1.87, 23.78], [3.62, 3.76, 24.68], [1.58, 0.0, 24.51], [0.86, 5.33, 47.22], [3.56, 0.09, 45.82], [3.51, 3.78, 45.7], [0.85, 7.18, 45.8], [0.9, 1.93, 44.21], [0.86, 5.65, 43.81], [3.52, 3.64, 42.16], [3.48, 7.39, 42.16], [0.88, 3.64, 42.16], [0.86, 5.52, 40.33], [0.9, 1.77, 40.33], [3.48, 7.39, 38.5], [3.52, 3.64, 38.5], [0.84, 7.39, 38.5], [0.9, 1.77, 36.66], [0.86, 5.52, 36.66], [3.52, 3.64, 34.83], [3.48, 7.39, 34.83], [0.88, 3.64, 34.83], [0.86, 5.52, 33.0], [0.9, 1.77, 33.0], [3.48, 7.35, 31.16], [3.53, 3.7, 31.18], [0.84, 7.41, 31.15], [0.93, 1.99, 29.57], [0.81, 5.63, 29.13], [3.48, 3.84, 27.24], [3.34, 7.38, 27.54], [0.9, 3.47, 27.55], [0.66, 1.37, 26.34]], "largest_force_eV_per_A": 0.033}, "notes_on_the_results": {"warnings": ["NdAlO₃'s bare levels, and so the dipole, are those of its partly filled plane, and may be far from a real surface's. So may the line-up, where the crystals hardly bond.", "Sr₃BiN's bare levels, and so the dipole, are those of its partly filled plane, and may be far from a real surface's. So may the line-up, where the crystals hardly bond.", "The comparison with measurements had no search of the whole zone, and took every spin–orbit shift from r²SCAN, so it doesn't test how the edges of Sr₃BiN are found here."]}, "run_times": ["structure search with the learned potential PET-MAD and D3 (100 atoms): 298 s on 16 vCPUs (AMD EPYC).", "r²SCAN+rVV10 potentials and edges of a bulk crystal in our DFT code, 2 runs (5 to 10 atoms): 5 s each on 16 vCPUs (AMD EPYC).", "HSE06 band edges of a bulk crystal in our DFT code (10 atoms): 22 s on 16 vCPUs (AMD EPYC).", "HSE06 band edges of a bulk crystal in our DFT code (5 atoms): 6 s on 16 vCPUs (AMD EPYC).", "r²SCAN+rVV10 relaxation of a slab in our DFT code, 3 runs (30 to 100 atoms): 31 to 143 s each on 16 vCPUs (AMD EPYC).", "r²SCAN+rVV10 single point of a slab in our DFT code, 3 runs (30 to 100 atoms): 27 to 94 s each on 16 vCPUs (AMD EPYC, Intel Xeon).", "HSE06 band edges of NdAlO₃, at listed points and over the zone, in our DFT code (10 atoms): 15 s on 16 vCPUs (AMD EPYC).", "HSE06 band edges of Sr₃BiN, at listed points and over the zone, in our DFT code (5 atoms): 8 s on 16 vCPUs (AMD EPYC).", "HSE06 band edges of Sr₃BiN over the zone, without and with spin–orbit coupling, each started from r²SCAN, in our DFT code (5 atoms): 65 s on 16 vCPUs (Intel Xeon)."]}